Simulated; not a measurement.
{"property": "nucleation of a metal on a surface: a small cluster, flat against heaped", "metal": "Mg", "atoms": 2, "substrate": "bare cubic TaN(100), distorted", "series": ["Mg clusters on bare cubic TaN(100), distorted, by the number of atoms", "Clusters of 2 atoms on bare cubic TaN(100), distorted, by the metal", "Clusters of 2 Mg atoms, by the substrate"], "slab": "The slab was cut from the bulk crystal, with 3 atomic layers. The lowest is held at the bulk's places. Its cell has 96 atoms. Real cubic TaN has vacancies. This perfect, thin slab distorts, which in r²SCAN+rVV10 lifts one top N in four and lowers the energy by about 0.17 eV for each top Ta. That pattern is this cell's, not a measured one, and another functional or an adsorbate can change it. ", "method": "Plane-wave PAW DFT, with a dipole correction, a 3×3 k-mesh and 0.15 eV of Gaussian smearing, from which the energies are extrapolated to none. PBEsol (cutoff 510 eV) chose the structures. r²SCAN+rVV10 (510 eV) and RPBE (510 eV) relaxed those again wherever they give a value, with no wider search. All are on r²SCAN+rVV10's lattice. In the DFT code each final energy had a search for lower electronic states with collinear spins, which doesn't try every magnetic order. There is no spin–orbit, zero-point or thermal term, and no vibrations were calculated. The free atom is in each method's lowest state, which needn't be the real atom's.", "search": "The learned potentials PET-MAD-S v1.6.0 and PET-OMat-S v1.0.0 (with D3) and a third one relaxed 350 random, grown and altered starts, and any that split or came within 4.3 Å of its periodic image was dropped. PBEsol at 450 eV on a 2×2 k-mesh shifted off Γ began to relax 11 of their low structures, and went on with 3, of which 1 had the full settings. A potential also chose some of the relaxations' steps, but every structure here ends on DFT's own forces (at most 0.06 eV/Å, or 0.08 in the other relaxed methods).", "definitions": "A cluster is heaped if an atom sits on top of others, or stands over 1.2 Å above one and clearly further from the slab, so an upright one counts. Any other is called flat, and can be tilted, puckered or even three-dimensional. Either may be a saddle. One under which a bond of the slab has parted counts apart, as reacted. Reactions, alloying and defects weren't searched for. But for their difference, the energies are of the lower of flat and heaped, and a positive binding is a gain.", "known_errors": "This method missed our own marks against measurements. In r²SCAN+rVV10, dimers' binding on metals had a median error of 47% (0.09 eV; always guessing the measured median gives 34%), too strong in 6 of 14, with the right sign in 10 of 11 changes over 0.1 eV. Lone atoms' binding, nearly all on metals, had a median error of 26% (0.53 eV; always guessing the measured median gives 15%), too strong in 21 of 26, with the right sign in 48 of 62 changes over 0.1 eV. Whether the flat cluster of six is the lower gave the observed wetting in 50 of 59 pairs, and wrongly said 'wets' in 9 and 'does not wet' in 0, while guessing that metals alone are wetted gets 50. No nitride, silica or passivated face was among these. A search of twice the effort from another seed, on 25 random pairs of this sort, ended over 0.1 eV lower for 8 of 129 structures and as much higher for 1 (by at most 1.2 eV, or 11% of that one's binding against free atoms). It found 6 forms that the first hadn't, and missed 3. With a denser mesh (and a metal one layer thicker) or a wider sheet, the binding per atom of 12 clusters of four against free atoms moved by at most 0.09 eV (2%). Heaped less flat moved by at most 0.11 eV (10% of its mean size), but for one case whose new search missed the lowest heap, by 2.0 eV.", "doubts": ["Some of these results are doubtful; see the notes after them."], "energies_eV": {"binding per atom, against lone adatoms": {"PBEsol": 0.28, "r²SCAN+rVV10": 0.29, "RPBE": 0.26}, "binding of the last atom, against a lone adatom": {"PBEsol": 0.55, "r²SCAN+rVV10": 0.57, "RPBE": 0.52}, "energy per atom over the bulk metal": {"PBEsol": 0.2, "r²SCAN+rVV10": 0.2, "RPBE": 0.39}, "binding per atom, against free atoms": {"PBEsol": 1.51, "r²SCAN+rVV10": 1.62, "RPBE": 0.94}}, "agreement_on_the_sign": {"binding per atom, against lone adatoms": "all 3 methods agree"}, "forms_not_found": {"heaped": "Of the heaped structures that PBEsol followed, 3 became flat."}, "structures_in_PBEsol": {"surface_cell_ang": [[12.41, 0.0], [0.0, 12.41]], "flat": {"shape": "a line", "raised_atoms": 0, "distances_between_neighbours_ang": [3.05], "each_atom's_nearest_in_the_slab_ang": ["N 2.15", "N 2.15"], "heights_over_the_clean_slab's_highest_atom_but_H_ang": [1.8, 1.8], "largest_move_of_a_slab_atom_but_H_ang": 0.13, "atoms'_Hirshfeld_moments_muB": [0.0, 0.0], "moment_of_the_cell_muB": 0.0, "work_function_eV": 3.53, "binding_within_the_cluster_lifted_off_and_frozen_eV": 0.11, "binding_of_that_frozen_cluster_to_the_slab_eV": 2.92, "distance_to_its_periodic_image_ang": 9.4, "atoms_from_its_middle_ang": ["Mg 0.06 -1.53 0.00", "Mg -0.06 1.53 0.00"], "nearest_slab_atoms_ang": ["N 0.02 -1.54 -2.15", "N -0.03 1.54 -2.15", "Ta 1.69 0.10 -2.15", "Ta -1.69 -0.09 -2.15", "Ta 1.64 -3.20 -2.15", "Ta -1.64 3.20 -2.15", "Ta -1.65 -3.05 -2.14", "Ta 1.65 3.05 -2.14"]}}, "lone_adatom": {"binding_against_the_free_atom_eV": {"PBEsol": 1.24, "r²SCAN+rVV10": 1.33, "RPBE": 0.68}, "in_PBEsol": {"each_atom's_nearest_in_the_slab_ang": ["N 2.14"], "heights_over_the_clean_slab's_highest_atom_but_H_ang": [1.79], "largest_move_of_a_slab_atom_but_H_ang": 0.14, "bader_charge_e": 0.72, "atoms'_Hirshfeld_moments_muB": [0.0], "moment_of_the_cell_muB": 0.0, "work_function_eV": 3.53}}, "free_atom's_unpaired_electrons": {"PBEsol": 0.0, "r²SCAN+rVV10": 0.0, "RPBE": 0.0}, "bulk_metal_cohesive_energy_eV": {"PBEsol": 1.72, "r²SCAN+rVV10": 1.82, "RPBE": 1.33}, "clean_slab_in_PBEsol": {"work_function_eV": 3.39}, "notes_on_the_results": {"doubts": ["The clean slab is magnetic in r²SCAN+rVV10, which may be an artefact, and the energies there include whatever of that magnetism the metal quenches."]}, "run_times": ["relaxations with a learned potential, and not DFT, 5 runs (97 to 98 atoms): 1 to 11 s each on one shared H100.", "search for a cluster's structures on the learned potential PET-MAD-S v1.6.0, 2 runs (97 to 98 atoms): 192 to 618 s each on 8 vCPUs (AMD EPYC).", "search for a cluster's structures on the learned potential PET-OMat-S v1.0.0, 2 runs (97 to 98 atoms): 93 to 305 s each on 8 vCPUs (AMD EPYC, Intel Xeon).", "PBEsol points of a first look at a cluster, in the DFT code, 4 runs (97 to 98 atoms): 101 to 168 s each on 8 vCPUs (AMD EPYC, AMD EPYC 9755).", "PBEsol points of a first look at a cluster (first steps chosen on PET-MAD-S v1.6.0, corrected to them), in the DFT code, 6 runs (97 to 98 atoms): 101 to 177 s each on 8 vCPUs (AMD EPYC, AMD EPYC 9755).", "PBEsol points of a first look at a cluster (first steps chosen on PET-OMat-S v1.0.0, corrected to them), in the DFT code, 9 runs (97 to 98 atoms): 102 to 515 s each on 8 vCPUs (AMD EPYC, AMD EPYC 9755, Intel Xeon).", "PBEsol points that relax a cluster (first steps chosen on PET-OMat-S v1.0.0, corrected to them), in the DFT code, 2 runs (97 to 98 atoms): 93 to 290 s each on 8 vCPUs (AMD EPYC).", "PBEsol points that relax a cluster, with the search for lower states (first steps chosen on PET-OMat-S v1.0.0, corrected to them), in the DFT code (98 atoms): 655 s on 32 vCPUs (AMD EPYC).", "r²SCAN+rVV10 points that relax a cluster, with the search for lower states (first steps chosen on PET-OMat-S v1.0.0, corrected to them), in the DFT code (98 atoms): 4,832 s on 32 vCPUs (Intel Xeon).", "RPBE points that relax a cluster, with the search for lower states (first steps chosen on PET-OMat-S v1.0.0, corrected to them), in the DFT code (98 atoms): 2,547 s on 32 vCPUs (AMD EPYC 9755).", "PBEsol single points of a cluster lifted off its slab, with the search for lower states, in the DFT code (2 atoms): 8 s on 8 vCPUs (AMD EPYC 9755).", "r²SCAN+rVV10 relaxation of a clean slab (96 atoms): 7,899 s on 16 vCPUs (AMD EPYC).", "PBEsol relaxation of a clean slab, 2 runs (96 atoms): 656 to 846 s each on 16 vCPUs (AMD EPYC).", "test of whether clusters break a slab's bonds, on the learned potential PET-MAD-S v1.6.0 (100 atoms): 120 s on 4 vCPUs (AMD EPYC).", "test of whether clusters break a slab's bonds, on the learned potential PET-OMat-S v1.0.0 (100 atoms): 62 s on 4 vCPUs (AMD EPYC).", "drawing of a cluster's random starts, 14 runs (97 to 102 atoms): 1 to 5 s each on 4 vCPUs (AMD EPYC, Intel Xeon).", "PBEsol points that relax a cluster, in the DFT code (97 atoms): 151 s on 8 vCPUs (AMD EPYC).", "PBEsol points that relax a cluster (first steps chosen on PET-MAD-S v1.6.0, corrected to them), in the DFT code (97 atoms): 220 s on 8 vCPUs (AMD EPYC).", "PBEsol points that relax a cluster, with the search for lower states (first steps chosen on PET-MAD-S v1.6.0, corrected to them), in the DFT code (97 atoms): 615 s on 32 vCPUs (AMD EPYC).", "r²SCAN+rVV10 points that relax a cluster, with the search for lower states (first steps chosen on PET-MAD-S v1.6.0, corrected to them), in the DFT code (97 atoms): 5,816 s on 32 vCPUs (AMD EPYC 9755).", "RPBE relaxation of a clean slab, 2 runs (96 atoms): 694 to 1,090 s each on 16 vCPUs (AMD EPYC).", "RPBE points that relax a cluster, with the search for lower states (first steps chosen on PET-MAD-S v1.6.0, corrected to them), in the DFT code (97 atoms): 2,984 s on 32 vCPUs (AMD EPYC 9755).", "PBEsol single point of a clean slab, with the search for lower states, in the DFT code (96 atoms): 674 s on 16 vCPUs (AMD EPYC).", "PBEsol states of a free atom in the DFT code (1 atoms): 8 s on 8 vCPUs (AMD EPYC).", "PBEsol relaxation of a bulk metal in the DFT code (2 atoms): 9 s on 8 vCPUs (AMD EPYC).", "r²SCAN+rVV10 single point of a clean slab, with the search for lower states, in the DFT code (96 atoms): 1,190 s on 32 vCPUs (AMD EPYC).", "r²SCAN+rVV10 states of a free atom in the DFT code (1 atoms): 47 s on 8 vCPUs (AMD EPYC).", "r²SCAN+rVV10 relaxation of a bulk metal in the DFT code (2 atoms): 13 s on 8 vCPUs (AMD EPYC).", "RPBE single point of a clean slab, with the search for lower states, in the DFT code (96 atoms): 895 s on 16 vCPUs (AMD EPYC).", "RPBE states of a free atom in the DFT code (1 atoms): 10 s on 8 vCPUs (AMD EPYC).", "RPBE relaxation of a bulk metal in the DFT code (2 atoms): 11 s on 8 vCPUs (AMD EPYC)."]}